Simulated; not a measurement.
{"formula": "FrGdTe2", "space_group": "R-3m", "property": "relaxed structure and formation energy", "method": {"name": "r²SCAN+rVV10", "program": "dft", "known_error": "On compounds with a large volume per atom in our tests, it missed measured formation enthalpies by 0.06 eV per atom and volumes by 1.7% on average."}, "notes": ["DFT took every step of the relaxation. No distortion of lower symmetry was looked for, except any that an order of spins or orbitals brings, so the crystal may be unstable against one.", "The values with spin–orbit coupling rest on a further run, with no atom moved and the spins started along c. All the others leave it out.", "The hull is built from a list of measured and predicted phases of these elements, in the same method. Most of those were relaxed by a learned potential and then loosely by DFT, which in a few left the potential's cell as it was.", "Nearly all the compounds of Fr from which the hull is built are copies of like elements' compounds, so a missing competing phase is likelier than usual.", "Francium has no stable isotope, so this crystal is radioactive.", "Its gap is called direct or indirect in the zone of the magnetic cell, which is twice as large as the crystal's primitive cell and folds its bands.", "The gap in r²SCAN+rVV10 is typically 20 to 30% too narrow, by our tests.", "With spin–orbit coupling a gap in r²SCAN+rVV10 is usually too narrow, so it needn't be nearer the real one than the gap without.", "r²SCAN+rVV10 can choose the wrong magnetic order, or give one to a crystal that really has none."], "caution": "Some of these results are doubtful; see the notes after them.", "structure": {"cell": {"a": 4.547, "c": 27.097}, "sites": [["Fr", "3a", 0, 0, 0], ["Gd", "3b", 0, 0, 0.5], ["Te", "6c", 0, 0, 0.2296]], "relaxed_in": "r²SCAN+rVV10", "before_relaxation": {"source": "a guess, made by putting other elements into another crystal's structure, with its cell estimated from like compounds, by learned potentials and a fit to DFT's volumes", "space_group": "R-3m", "cell": {"a": 4.658, "c": 26.841}, "sites": [["Fr", "3a", 0, 0, 0], ["Gd", "3b", 0, 0, 0.5], ["Te", "6c", 0, 0, 0.2303]]}}, "values": {"formation_energy_eV_per_atom": -1.606, "energy_above_hull_meV_per_atom": 0, "band_gap_eV": 1.59, "gap_is_direct": false, "least_direct_gap_eV": 1.67, "density_g_per_cm3": 6.53, "volume_Å3_per_atom": 40.42, "magnetic_order": "antiferromagnetic", "kind_of_order_is_decided_in_this_method": true, "net_moment_μB_per_formula_unit": 0.0, "formation_energy_with_spin_orbit_eV_per_atom": -1.603, "band_gap_with_spin_orbit_eV": 1.32, "dimensions_of_bonding": 3, "is_polar": false, "nearest_neighbours_Å": {"Gd–Te": 3.13, "Fr–Te": 3.85}, "neighbours": {"Fr": "6 Te at 3.85 Å", "Gd": "6 Te at 3.13 Å [GdTe₆ octahedron, angles 87 to 93°]", "Te": "3 Gd at 3.13 Å and 3 Fr at 3.85 Å"}, "lowest_mixture_of_other_formulas": [{"formula": "FrGd3Te5", "space_group": "Pnma", "share_of_atoms": 0.75, "formation_energy_eV_per_atom": -1.643, "structure_is_by_analogy": true}, {"formula": "Fr2Te", "space_group": "Pnma", "share_of_atoms": 0.25, "formation_energy_eV_per_atom": -1.177, "structure_is_by_analogy": true}], "energy_above_that_mixture_meV_per_atom": -79}, "notes_on_the_results": {"notes": ["Through its 6 Te, Gd shares edges with 6 Gd. That count leaves out Fr.", "The formation energy is relative to bcc Fr (a calculated form, as the solid has never been made), ferromagnetic hcp Gd and trigonal Te.", "Another structure of this formula, one built by analogy with a form of CsGdS₂, in space group P6_3/mmc, lies 2 meV per atom below the crystal, which counts as a tie, and has nearly the same volume.", "The relaxed crystal is itself among the listed phases, one built by analogy with a form of CsNdTe₂."]}, "run_times": {"relaxation_and_ground_state": ["r²SCAN+rVV10 single point, 8 runs (spin-polarised): from 12 s (4 atoms, 49 k-points, light settings) to 36 s (8 atoms, 32 k-points, light settings) on 4 vCPUs, summing to 2.5 min.", "r²SCAN+rVV10 relaxation (4 atoms, 50 k-points, spin-polarised, 6 steps): 61 s on 4 vCPUs (AMD EPYC).", "r²SCAN+rVV10 relaxation, 2 runs (spin-polarised): 39 s (4 atoms, 256 k-points, 5 steps) and 3.5 min (8 atoms, 128 k-points, 4 steps) on 16 vCPUs (Intel Xeon).", "r²SCAN+rVV10 single point with band energies, 2 runs (8 atoms, 128 k-points, spin-polarised): 59 s (bands at 25 k-points) and 62 s (bands at 85 k-points) on 16 vCPUs (Intel Xeon).", "r²SCAN+rVV10 single point with band energies (8 atoms, 25 k-points, bands at 11 k-points, spin-polarised): 56 s on 4 vCPUs (AMD EPYC).", "r²SCAN+rVV10+SOC single point with band energies, 2 runs (8 atoms, 25 k-points): 1.8 min (bands at 11 k-points) and 10 min (with a search for the band edges over many further k-points) on 16 vCPUs (Intel Xeon).", "Together these used 5.2 vCPU-hours."]}}